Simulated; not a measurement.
{"formula": "Zr5Mn4Rh", "space_group": "P4/mmm", "property": "magnetocrystalline anisotropy and orbital moments", "method": {"name": "r²SCAN with spin–orbit coupling, in the projected form, by second variation, summed by tetrahedra", "program": "dft", "known_error": "On 20 ferromagnetic metals in our tests, given their measured structures and orders, it had the measured easy direction for 16 and the anisotropy constant within a factor of two for 10, but another order can reverse its sign. r²SCAN has no unique form for spins that can tilt. On 60 random magnets with small cells, in the DFT code but with smearing, older PAW data and coarser k-meshes, the spin–orbit part in its multicollinear form, which we trust less, differed from the projected form's by a median of 21%, and had the other sign for 6. In the projected form, second variation came within 10% of self-consistent runs for 56 of the 58 of those that had both."}, "notes": ["The anisotropy is for 0 K, and includes the dipolar energy. We haven't tested the orbital moments against measurements.", "The remaining notes are on the crystal's structure and ground state.", "r²SCAN can give a metal moments that are too large, or that the real one lacks, and can choose the wrong order.", "r²SCAN's large moments on Mn made several metals' volumes over 5% too large in our tests."], "caution": "The crystal's structure or ground state is in some doubt; see the notes after the results.", "structure": {"cell": {"a": 3.235, "c": 17.837}, "sites": [["Zr", "1a", 0, 0, 0], ["Zr", "2g", 0, 0, 0.2057], ["Zr", "2g", 0, 0, 0.4064], ["Mn", "2h", 0.5, 0.5, 0.1015], ["Mn", "2h", 0.5, 0.5, 0.3093], ["Rh", "1d", 0.5, 0.5, 0.5]], "relaxed_in": "r²SCAN", "starting_structure": "a guess, made by putting other elements into a known structure and scaling its cell"}, "values": {"anisotropy_constant_MJ_per_m3": 0.44, "anisotropy_energy_meV_per_magnetic_atom": 0.13, "easy_axis": "c", "direction_is_clear_of_the_k_point_error": true, "orbital_moments_μB": {"spins along c": {"Zr1": -0.03, "Zr2": -0.033, "Zr3": -0.012, "Mn1": -0.013, "Mn2": -0.004}, "spins along a": {"Zr1": -0.02, "Zr2": -0.02, "Zr3": -0.011, "Mn1": -0.006, "Mn2": 0.0}}}, "ground_state": {"method": "r²SCAN", "program": "dft", "energy_above_hull_meV_per_atom": 106, "magnetic_order": "antiferromagnetic", "kind_of_order_is_decided_in_this_method": false}, "notes_on_the_results": {"notes": ["In the calculated order, spins are parallel out to 6.47 Å, and opposed in all of the Mn2–Mn2 pairs at 6.80 Å and in none of the Mn1–Mn1 pairs at 7.23 Å. An element's sites are numbered as they come in the structure. The real crystal's pattern can be another.", "Spin–orbit coupling is added to the collinear state by second variation. In r²SCAN the spin moments within atomic spheres are Zr1 ±0.62, Zr2 ±0.64, Zr3 ±0.42, Mn1 ±3.72, Mn2 ±3.54 μB. The magnetic atoms are taken to be those of Mn1 and Mn2.", "The easy axis is c. Spins at right angles to it, along a, cost 0.129 meV per magnetic atom more, so K = 0.44 MJ/m³, to within about 0.01 from the k-points and how they are summed.", "In meV per magnetic atom, the energy along a less that along c is made of +0.229 from spin–orbit coupling in second variation with smearing, −0.006 from removing the smearing and −0.094 from the dipolar fields between the atoms (without a sample's shape). Half the change in each element's spin–orbit energy is Zr +0.241, Mn −0.025, Rh +0.006. That splits what two elements cause together equally between them, and would add up to the first part if second order were exact.", "Orbital moments are means over a site's atoms, projected on orthogonalised (Löwdin) atomic orbitals, in second variation, and positive where parallel to the atom's spin.", "The dipolar part is summed over the spin density of the run without spin–orbit coupling. It leaves out each atom's field on itself, taking an atom to be all the points that lie nearest to it. With touching spheres as the atoms, it would be −0.093 meV per magnetic atom, in place of −0.094.", "In its projected form, r²SCAN sees the spin density only along the direction that is being tested, so a tilt of the spins away from that direction has no exchange field.", "The finest k-mesh has 1,296 points. The directions' energies are summed on it by tetrahedra, which have no smearing but converge more slowly with the k-mesh. The density, the spin and orbital moments and the elements' shares have a Gaussian smearing of 0.1 eV. The PAW data and the cutoff, of 528 eV, are the defaults of the DFT code.", "The remaining notes are on the crystal's structure and ground state.", "The magnetic order is undecided, since the lowest states are too close to rank with confidence."]}, "run_times": {"this_property": ["r²SCAN single point (20 atoms, 162 k-points, spin-polarised): 79 s on 8 vCPUs (Intel Xeon).", "NumPy and SciPy, dipolar sum over the spin density: 12 s on 8 vCPUs (Intel Xeon).", "r²SCAN single point with force-theorem magnetic anisotropy, continued from the converged state, 2 runs (20 atoms, 162 k-points, spin-polarised): 4.8 min and 12 min (1,296-point k-mesh for the non-self-consistent bands) on 8 vCPUs (Intel Xeon).", "Together these used 2.5 vCPU-hours."]}}